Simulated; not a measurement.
{"series": "Adsorption of water and the alcohols, ROH, on TiN(111), with a full layer of O in the places of the next N, and H on one O in three", "what_changes": "the group R", "about": "These values are gathered from the members' own records, and the series may have further members that aren't given here. A pair of members is compared in the methods that have both. The methods disagree on it if two put it in opposite orders, each by more than any stated margin, and it's otherwise too close to tell if one is within that margin. Signs are counted likewise. A percentage is null where the mean size is within the margin. Agreement between methods doesn't show that they're right.", "quantities": [{"quantity": "adsorption energy, in eV", "methods_and_checks": ["Plane-wave PAW DFT, with one adsorbate in a periodic slab's cell. A learned potential proposed the poses, r²SCAN+rVV10 relaxed the best, and the other functionals took its lowest structure, which they relaxed again on metals and left as it was elsewhere, so another form may be lower in them. Each value is for the lowest structure found in which the adsorbate stays whole, counted from the clean slab and the free adsorbate, and is negative for binding. A member that reacted in every start, or in effect in its lowest structure, is missing. Reactions weren't searched for and no barrier was calculated, so a member with no remark on a lower product may be only metastable too. Members can also differ in their cell, as each one's coverage shows, and unlike surfaces in their slab's thickness and in how fully they're ended."], "members": [{"member": "H2O", "note": "1.1 per nm²; hydrogen-bonded; its class is unchecked against measurements", "r²SCAN+rVV10": -0.66, "rev-vdW-DF2": -0.6, "vdW-DF2": -0.52}, {"member": "MeOH", "note": "1.1 per nm²; hydrogen-bonded; its class is unchecked against measurements", "r²SCAN+rVV10": -0.71, "rev-vdW-DF2": -0.68, "vdW-DF2": -0.6}, {"member": "EtOH", "note": "1.1 per nm²; hydrogen-bonded; its class is unchecked against measurements", "r²SCAN+rVV10": -0.79, "rev-vdW-DF2": -0.74, "vdW-DF2": -0.67}, {"member": "iPrOH", "note": "1.1 per nm²; hydrogen-bonded; its class is unchecked against measurements", "r²SCAN+rVV10": -0.84, "rev-vdW-DF2": -0.77, "vdW-DF2": -0.69}, {"member": "BuOH", "note": "1.1 per nm²; hydrogen-bonded; its class is unchecked against measurements", "r²SCAN+rVV10": -0.97, "rev-vdW-DF2": -0.87, "vdW-DF2": -0.8}], "agreement": {"margin": 0.05, "all methods": {"on_each_member's_sign": {"agree": 5, "disagree": 0}, "on_each_pair's_order": {"agree": 8, "disagree": 0, "too_close_to_tell": 2}}, "rev-vdW-DF2 against r²SCAN+rVV10": {"on_each_member's_sign": {"agree": 5, "disagree": 0}, "on_each_pair's_order": {"agree": 8, "disagree": 0, "too_close_to_tell": 2}, "mean_difference": 0.062, "mean_absolute_difference_as_percent_of_the_mean_size": 7.8, "mean_absolute_difference_in_changes_between_members_as_percent_of_their_mean_size": 21.3}, "vdW-DF2 against r²SCAN+rVV10": {"on_each_member's_sign": {"agree": 5, "disagree": 0}, "on_each_pair's_order": {"agree": 8, "disagree": 0, "too_close_to_tell": 2}, "mean_difference": 0.138, "mean_absolute_difference_as_percent_of_the_mean_size": 17.4, "mean_absolute_difference_in_changes_between_members_as_percent_of_their_mean_size": 20.0}}}]}